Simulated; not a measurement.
{"reaction": "Ru(CH2CHCHCH2)(CO)2 + CH3OH → RuH(CH2CHCHCH2)(CH3O)(CO)2", "what": "Oxidative addition in the gas: the metal inserts into the O–H bond of CH3OH.", "abbreviations": {"CH2CHCHCH2": "butadiene"}, "about": "One reaction of two uncharged molecules in the gas. The first is a precursor for atomic layer or chemical vapour deposition, a fragment of one or the product of its earlier exchanges, and the other a co-reactant, etchant, by-product or radical that it may meet. Such reactions run where doses overlap, and are only analogues of those on a surface. The reaction was listed by rule, so the same pair may react faster in another way, and its molecules may never have been made. Each is taken as a monomer, though some, such as BH3 and many of Al's, dimerise. Formulas show which atoms are joined, and no multiple bonds.", "method": {"program": "PySCF 2.15.1, in Gaussian basis sets with density fitting. Elements beyond Kr have scalar-relativistic core potentials, and lighter ones no relativity.", "search": "The learned potential OrbMol-v2 searched each molecule's shapes, conformers and spins. It sought the path from random guesses with the bonds half made, and by drawing the free molecules together, and followed each saddle down on both sides. Isomers of one complex are taken to interconvert freely.", "structures": "The lowest few forms of each molecule and the lowest path's saddles were relaxed in ωB97X-D3(BJ), in def2-TZVP with def2-SVP on C and H. So were that path's intermediates, and the reactants' complex and the deepest one where the potential binds them by over 34 kJ/mol, in one whole spin. That functional also gave the harmonic vibrations (by finite differences), the dipoles, the Mayer bond orders and the Hirshfeld charges, whose free atoms are spherical, spin-restricted Hartree–Fock ones.", "energies": "Single points on those structures in def2-TZVPD, with no counterpoise correction. ωB97M-V is the main method, and each molecule has the spin that is lowest in it. Open shells are unrestricted, and so is a singlet saddle, pair's complex or molecule with a partly filled d shell, where ωB97X-D3(BJ) finds that lower. Those states were tested for stability only in that functional, from which the others start. The d⁰ molecules of Cr, Ru and Os were tested too, unless a doubt says otherwise, but are taken as open shells only where all four functionals prefer that by 8 kJ/mol or more, since exact exchange favours it. Other singlet molecules are restricted and untested. r²SCAN has no exact exchange, and usually puts barriers too low. Spin–orbit coupling is left out, but for the levels of free O, OH and halogen atoms, which are from separate first-order PBE0 runs in our DFT code.", "thermal_terms": "Ideal gases at 1 bar, of rigid rotors with unscaled harmonic vibrations, each in one conformer. The entropy of modes under about 100 cm⁻¹ is damped by Grimme's formula. All the methods share these terms.", "rates": "Transition-state theory from the free reactants over each saddle, with Eckart's tunnelling. That is in series with their meeting, as hard spheres 5 Å across, and with the products' parting, by detailed balance with such a meeting (or for a single product, with its falling apart at kT/h). They're forward rates, in the limit of high pressure, with any complex in a steady state. An error of 10 kJ/mol changes one eightfold at 300 °C. The shared entropies' error can be tenfold too, and isn't in the spread."}, "known_errors": ["Against measurements on small molecules, ωB97M-V missed three of our five marks. Its reaction enthalpies are off by 7 kJ/mol on average (8%) in 27 cases with no transition metal, which passed, and by 20 (24%) in 14 with one, which missed. Its 16 rates of abstraction are off threefold on average, which passed. Its 12 other rates are off twentyfold, and their changes between like cases by 106%, which missed. The worst are its only two of transition metals: Ti(NMe2)4 with NH3 is ten million times too slow, for no known reason, and Fe(CO)4 with H2, which changes spin, 20,000 times too fast. Its 20 activation energies are off by 7 kJ/mol (42%), which missed. In that order CCSD(T), which lacks that Ti case, is off by 6%, 16%, elevenfold, eightfold and 21%. Four more cases have no calculated rate. Nearly all the rates are of silanes and germanes, and none is of Mo, W, Ru, Rh or Ir, nor of an exchange between centres, a silylation, an addition to an oxo or a transfer of O.", "In 47 random cases with a rate, most of them small, a separate search from other random starts gave one over ten times higher in 1 (2%), by 300,000 times, and over ten times lower in 2.", "DFT refines only the potential's lowest saddle for a stage, unless that fails. "], "molecules": {"Ru(CH2CHCHCH2)(CO)2": {"spin": "singlet", "charges_e": ["Ru +0.31"], "dipole_D": 2.43, "symmetry_number": 1}, "CH3OH": {"spin": "singlet", "reacting_bonds": ["O–H 0.96 Å, order 0.98"], "charges_e": ["O -0.26"], "dipole_D": 1.78, "symmetry_number": 1}, "RuH(CH2CHCHCH2)(CH3O)(CO)2": {"spin": "singlet", "reacting_bonds": ["Ru–O 2.08 Å, order 0.59", "Ru–H 1.58 Å, order 0.89"], "charges_e": ["Ru +0.33"], "dipole_D": 3.58, "symmetry_number": 1}}, "the_parted_bond_in_the_product": "O–H 2.55 Å, order 0.00", "reaction_enthalpy_at_298_K_kJ_mol": {"ωB97M-V": -0.9, "PW6B95-D3(BJ)": 10.4, "PBE0-D3(BJ)": 13.4, "r²SCAN-D4": -9.4, "range": "22.8 kJ/mol, 267% of their mean size", "signs": "differ"}, "of_which_zero_point_kJ_mol": -1.0, "reaction_entropy_at_298_K_J_mol_K": -169.1, "ωB97M-V_reaction_free_energy_at_1_bar_kJ_mol": {"100 °C": 62.5, "200 °C": 79.5, "300 °C": 96.4, "400 °C": 113.1}, "paths": [{"whole_spin": "singlet", "tries": 240, "path": "The lowest found. A lower one may exist.", "stages": [{"saddle_between": "the reactants' complex and the product, by descents on the potential, whose saddle is like this one", "imaginary_mode_cm-1": "1093i", "enthalpy_over_the_free_reactants_at_298_K_kJ_mol": {"ωB97M-V": 82.5, "PW6B95-D3(BJ)": 93.9, "PBE0-D3(BJ)": 88.4, "r²SCAN-D4": 69.6, "range": "24.3 kJ/mol, 29% of their mean size", "signs": "agree"}, "of_which_zero_point_kJ_mol": -6.9, "entropy_at_298_K_J_mol_K": -174.9, "parting": ["O–H 1.54 Å, order 0.22"], "forming": ["Ru–O 2.12 Å, order 0.56", "Ru–H 1.60 Å, order 0.62"], "charge_on_the_first_reactants_atoms_e": 0.23, "structure_Å": "Ru 0.00 0.00 0.00; C 0.45 -1.69 -1.29; H -0.48 -2.23 -1.52; H 1.12 -1.57 -2.15; C 1.06 -1.85 -0.01; H 2.14 -1.86 0.13; C 0.20 -1.82 1.14; H 0.64 -1.79 2.14; C -1.19 -1.62 0.93; H -1.81 -1.36 1.79; H -1.70 -2.15 0.12; C -1.53 0.57 -1.15; O -2.41 0.89 -1.79; C 1.33 1.10 -0.79; O 2.16 1.70 -1.31; C -0.48 2.65 1.33; H -0.81 3.21 2.22; H 0.56 2.97 1.09; H -1.11 2.97 0.47; O -0.58 1.28 1.58; H 0.73 0.52 1.32"}], "lowest_complexes_found": [{"what": "the reactants' complex", "enthalpy_over_the_free_reactants_at_298_K_kJ_mol": {"ωB97M-V": -67.3, "PW6B95-D3(BJ)": -57.3, "PBE0-D3(BJ)": -61.4, "r²SCAN-D4": -68.5, "range": "11.2 kJ/mol, 18% of their mean size", "signs": "agree"}, "entropy_at_298_K_J_mol_K": -164.4, "parting": ["O–H 0.96 Å, order 0.94"], "forming": ["Ru–O 2.28 Å, order 0.23", "Ru–H 2.66 Å, order 0.02"], "charge_on_the_first_reactants_atoms_e": -0.16}]}], "rates": {"°C": [100, 200, 300, 400], "log10_rate_constant_cm3_per_molecule_and_s": {"ωB97M-V": [-26.8, -24.3, -22.7, -21.5], "PW6B95-D3(BJ)": [-28.4, -25.6, -23.7, -22.4], "PBE0-D3(BJ)": [-27.6, -25.0, -23.2, -21.9], "r²SCAN-D4": [-25.0, -22.9, -21.5, -20.5], "range": [3.4, 2.7, 2.2, 1.9]}, "ωB97M-V_log10_chance_per_collision": [-17.4, -15.0, -13.4, -12.2], "ωB97M-V_limited_at_300_°C_by": "a saddle", "ωB97M-V_tunnelling_factor_at_the_highest_saddle": [2.4, 1.7, 1.4, 1.3]}, "doubts": ["A single product has to lose its energy in collisions, so at a reactor's low pressure the rate can be far lower, or the product may fall apart in another way.", "Some of these results are doubtful; see the notes after them."], "notes_on_the_results": {"doubts": ["In ωB97X-D3(BJ) RuH(CH2CHCHCH2)(CH3O)(CO)2 has a singlet form at least 70 kJ/mol lower, in which a new C–O bond has formed, so it may not last.", "On the potential the singlet saddle's descent towards the products stops in a strained form, about 44 kJ/mol over them. The way between the two wasn't sought, so the barrier may be higher."]}, "run_times": ["search over shapes, conformers and spins, with the learned potential OrbMol-v2, 3 runs (6 to 21 atoms): 12 to 167 s each on 4 vCPUs (AMD EPYC, Intel Xeon).", "ωB97X-D3(BJ) relaxations and vibrations, and single points in four functionals, in PySCF, 2 runs (15 to 21 atoms): 1,144 to 6,007 s each on 8 vCPUs (AMD EPYC).", "ωB97X-D3(BJ) relaxations and vibrations, and single points in four functionals, in PySCF (6 atoms): 31 s on 4 vCPUs (AMD EPYC).", "search for a reaction's path, with the learned potential OrbMol-v2, 3 runs (21 atoms): 828 to 1,147 s each on 16 vCPUs (AMD EPYC).", "ωB97X-D3(BJ) saddle search and vibrations, and single points in four functionals, in PySCF (21 atoms): 1,963 s on 8 vCPUs (Intel Xeon).", "ωB97X-D3(BJ) relaxation of a complex, its vibrations, and single points in four functionals, in PySCF (21 atoms): 3,155 s on 8 vCPUs (AMD EPYC)."]}